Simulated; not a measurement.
{"formula": "Cm3Re2O10", "space_group": "C2/m", "property": "magnetic ground state among collinear orders", "method": {"name": "r²SCAN", "program": "dft", "known_error": "On compounds of Ce, Yb and the actinides in our tests, it told rightly whether a magnet has a net moment or is an antiferromagnet in 29 of 41, and gave moments to 30 of 43 that have no magnetic order."}, "notes": ["The moments are spins alone, and a site's is that within a sphere whose radius is about 0.4 of its atom's shortest bond.", "A label such as Cm1 counts that element's sites, in the structure's order.", "The values with spin–orbit coupling rest on a further run, with no atom moved and the spins started along c. All the others leave it out.", "Nearly all the compounds of Cm from which the hull is built are copies of like elements' compounds, so a missing competing phase is likelier than usual."], "caution": "Some of these results are doubtful; see the notes after them.", "structure": {"cell": {"a": 7.744, "b": 7.657, "c": 7.084, "beta": 114.83}, "sites": [["Cm", "2a", 0, 0, 0], ["Cm", "4h", 0, 0.2563, 0.5], ["Re", "4i", 0.3664, 0, 0.8245], ["O", "4i", 0.0923, 0, 0.7176], ["O", "4i", 0.3327, 0, 0.5295], ["O", "4i", 0.348, 0, 0.0925], ["O", "8j", 0.1348, 0.2587, 0.2157]], "relaxed_in": "r²SCAN", "starting_structure": "a guess, made by putting other elements into another crystal's structure, with its cell estimated from like compounds, by learned potentials and a fit to DFT's volumes"}, "values": {"magnetic_order": "antiferromagnetic", "kind_of_order_is_decided_in_this_method": true, "net_moment_μB_per_formula_unit": 0.0, "site_moments_μB": {"Cm1": [6.46, -6.46], "Cm2": [6.39, -6.39], "Re": [0.16, -0.16], "O3": [0.06, -0.06]}, "with_spin_orbit": {"sizes_of_spin_moments_μB": {"Cm": 6.23, "Re": 0.16}}, "without_it_on_the_same_k_points": {"sizes_of_spin_moments_μB": {"Cm": 6.41, "Re": 0.16}}, "list_of_orders": [{"order": "the ground state's order (spins opposed in all of the Cm2–Cm2 pairs at 3.74 Å, none at 3.87 Å and half of the Cm1–Cm2 pairs at 4.05 Å)", "energy_meV_per_magnetic_atom": -14.8}, {"order": "spins opposed in none of the Cm2–Cm2 pairs at 3.74 Å, all at 3.87 Å and all of the Cm1–Cm2 pairs at 4.05 Å", "energy_meV_per_magnetic_atom": -14.5}, {"order": "spins opposed in none of the Cm2–Cm2 pairs at 3.74 Å, all at 3.87 Å and half of the Cm1–Cm2 pairs at 4.05 Å", "energy_meV_per_magnetic_atom": -13.5}, {"order": "parallel spins", "energy_meV_per_magnetic_atom": 0}]}, "ground_state": {"method": "r²SCAN", "program": "dft", "energy_above_hull_meV_per_atom": 10}, "notes_on_the_results": {"notes": ["By their coarse meshes of k-points, the list's energies can be several meV off.", "Spins are opposed in all of the Cm2–Cm2 pairs at 3.73 Å and in none at 3.87 Å. The pairs that O bridges at over 140° are Cm–O–Re at 4.53 Å (179°), all opposed.", "This is the lowest state found from 13 collinear starts. The list's distances and energies, per Cm, are from rougher runs with fewer k-points, on the structure relaxed from parallel spins. With the two compared states relaxed and with the full k-points, this state lies 9.6 meV per Cm below parallel spins. The list leaves out further states, from −10.9 up.", "The ground state's band edges weren't searched for again with spin–orbit coupling, so its gap with that may be too wide.", "In r²SCAN, a gap as narrow as this crystal's is often half the real one, or less."]}}